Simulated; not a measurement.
{"material": "R-3m Bi₂Te₃(0001) on P-3m1 MgAl₂C₂(0001)", "family": "junctions of semiconductors and insulators", "design": {"substrate": "MgAl2C2", "film": "Bi2Te3", "fit": 1}, "method": "One abrupt interface between two stoichiometric slabs in vacuum, at 0 K, with the film strained to the substrate. Indices are on the axes of each space group's standard setting. Each crystal was relaxed beforehand in r²SCAN+rVV10 in VASP. The learned potential PET-MAD ranked its faces and endings, and with D3 chose the arrangement, and but for magnetic metals and some other magnets set the film's thinning and inner displacements and each slab's far face, which DFT holds as they are. r²SCAN+rVV10 in our DFT code (PAW, 480 eV, dipole correction) relaxed up to 6 Å on each side of the interface, and the same atoms of each slab alone, for up to three pairs of endings. The values are those of the pair with the highest work of separation less the cost of its two cuts, which is the potential's less what the bare slabs gain in DFT. Band edges are those of the unstrained bulk crystals in HSE06, plus any spin–orbit shift, lined up by the atoms' potentials in each slab's middle, and followed to the interface along any field there. The spin–orbit shifts of Bi₂Te₃ are HSE06's own, on that build. They're how far the whole zone's edges move, against the mean potential, when the coupling is turned on.", "check_against_measurements": {"summary": "The valence offsets were compared with published measurements on 103 pairs, whatever face was measured, and the conduction offsets on 40, many of them derived from measured gaps. They were 0.91 and 0.93 eV off (root mean square). Half of the valence offsets were within 0.38 eV, but 19 missed by over 1 eV, and the worst by 3.9 eV. Sorted afterwards, those with a face that is said to be made neutral by a partly filled plane, or with a warning of a field, did no better than predicting no change, and those with a gap of over 6 eV were about 1.2 eV off. The work and the dipole are unchecked. About a fifth of the library was added after this comparison: most of its magnets, ordered alloys and semimetals, every crystal of over 24 atoms, and those with Pr, Nd or a noble gas.", "properties": {"valence offset": {"bar": "missed, with a mean error in a change of 0.92 eV, against a bar of 0.35 and 1.76 for predicting no change", "least_change_taken_as_resolved": "0.95 eV"}, "conduction offset": {"bar": "missed, with a mean error in a change of 0.70 eV, against a bar of 0.35 and 1.42 for predicting no change", "least_change_taken_as_resolved": "0.95 eV"}}}, "known_limit": "Our DFT code often warns that a k-mesh, which is shifted off Γ, lacks the crystal's symmetry. For 107 bulk crystals with that warning, the HSE06 gaps were within 0.1 eV of VASP's. Its effect on the slabs is untested.", "warnings": ["Nothing tests how far the two crystals would react in time, or whether this interface could be grown. Other faces, endings or oxygen contents can give very different values."], "caution": "Some of these results are doubtful; see the notes after them.", "substrate": {"formula": "MgAl2C2", "space_group": "P-3m1", "lattice_lengths_A": [3.366, 3.366, 5.76], "face": "(0001)", "cells_in_the_ending": 1, "outer_planes_before_relaxing": "Al, C at 0.5 Å, Mg at 2.0 Å", "on_the_relaxed_bare_face": "each element's outermost atom lies at a depth of 0.0 Å for Al, 0.4 Å for C and 2.0 Å for Mg", "hse06_gap_eV": 2.5, "r2scan_rvv10_gap_without_spin_orbit_coupling_eV": 2.13, "spin_orbit_coupling_included": false, "bare_ionisation_energy_eV": 4.26, "bare_electron_affinity_eV": 1.76}, "film": {"formula": "Bi2Te3", "space_group": "R-3m", "lattice_lengths_A": [4.393, 4.393, 31.582], "face": "(0001)", "cells_in_the_ending": 1, "outer_planes_before_relaxing": "Te, Bi at 1.7 Å", "on_the_relaxed_bare_face": "each element's outermost atom lies at a depth of 0.0 Å for Te and 1.7 Å for Bi", "note": "The lattice lengths are the unstrained crystal's, and the bare levels the strained film's.", "hse06_gap_eV": 0.08, "r2scan_rvv10_gap_without_spin_orbit_coupling_eV": 0.72, "spin_orbit_coupling_included": true, "bare_ionisation_energy_eV": 5.37, "bare_electron_affinity_eV": 5.29}, "fit": "4 cells of Bi₂Te₃(0001) on 7 of MgAl₂C₂(0001), with [11-20] along [5-4-10], in 68.7 Å² and 200 atoms; the film is strained by +1.4% and +1.4% in the plane and −1.6% along its normal", "values": {"valence_offset_eV": null, "conduction_offset_eV": null, "work_of_separation_J_per_m2": 0.42, "shortest_distance_across_A": 3.0, "interface_dipole_eV": null, "alignment": null}, "standard_errors": {"valence_offset_eV": null, "conduction_offset_eV": null, "interface_dipole_eV": null}, "definitions": {"valence_offset_eV": "The film's valence edge less the substrate's.", "conduction_offset_eV": "The film's conduction edge less the substrate's.", "work_of_separation_J_per_m2": "The energy to part the interface into two relaxed slabs, with the film still strained.", "shortest_distance_across_A": "The shortest distance between an atom of the substrate and one of the film.", "interface_dipole_eV": "How far joining raises the film's levels against the substrate's, from where a common vacuum level puts them.", "standard_errors": "Rough allowances for tied endings, a field in a slab, charge in r²SCAN's bands or a semimetal's gap on the k-mesh. They aren't statistical, and leave out the method's own error."}, "search": ["the learned potential PET-MAD, with D3's dispersion, relaxed 32 placings, and has a work of separation of 0.59 J/m² for this one", "MgAl₂C₂ ends, before relaxing and in one cell of its face, in Al, C at 0.5 Å, Mg at 2.0 Å", "Bi₂Te₃ ends, before relaxing and in one cell of its face, in Te, Bi at 1.7 Å"], "other_endings": [], "bonding": "shortest distance across 3.00 Å (Te–Al, the film's atom first); contacts within 1.17 times their covalent radii and 0.7 Å of both atoms' shortest: Te–Al 4.4 per nm² at 3.00–3.01 Å", "structure": {"cell_A": [[-1.683, 8.746, 0.0], [-6.732, -5.83, 0.0], [0.0, 0.0, 67.2]], "symbols": "Al C Mg C Al Al C Mg C Al Al C Mg C Al Al C Mg C Al Al C Mg C Al Al C Mg C Al Al C Mg C Al Al C Mg C Al Al C Mg C Al Al C Mg C Al Al C Mg C Al Al C Mg C Al Al C Mg C Al Al C Mg C Al Al C Mg C Al Al C Mg C Al Al C Mg C Al Al C Mg C Al Al C Mg C Al Al C Mg C Al Al C Mg C Al Al C Mg C Al Al C Mg C Al Al C Mg C Al Al C Mg C Al Al C Mg C Al Al C Mg C Al Al C Mg C Al Te Bi Te Bi Te Te Bi Te Bi Te Te Bi Te Bi Te Te Bi Te Bi Te Te Bi Te Bi Te Te Bi Te Bi Te Te Bi Te Bi Te Te Bi Te Bi Te Te Bi Te Bi Te Te Bi Te Bi Te Te Bi Te Bi Te Te Bi Te Bi Te", "substrate_atoms": 140, "positions_from_the_learned_potential_A": [[-3.37, -1.94, 7.44], [-5.05, -0.97, 7.87], [-5.05, -2.91, 9.45], [-3.37, -1.94, 11.01], [-5.05, -0.97, 11.47], [-3.37, -1.94, 13.2], [-5.05, -0.97, 13.67], [-5.05, -2.92, 15.22], [-3.37, -1.94, 16.77], [-5.05, -0.97, 17.24], [-3.37, -1.94, 18.96], [-5.05, -0.97, 19.43], [-5.05, -2.92, 20.98], [-3.37, -1.94, 22.53], [-5.05, -0.97, 23.0], [-3.36, -1.94, 24.74], [-5.05, -0.97, 25.18], [-5.04, -2.89, 26.77], [-3.37, -1.94, 28.3], [-5.07, -0.98, 28.85], [-5.05, 0.98, 7.44], [-6.73, 1.95, 7.87], [-6.73, 0.0, 9.45], [-5.05, 0.97, 11.01], [-6.73, 1.94, 11.47], [-5.05, 0.97, 13.2], [-6.73, 1.94, 13.67], [-6.73, 0.0, 15.22], [-5.05, 0.97, 16.77], [-6.73, 1.94, 17.24], [-5.05, 0.97, 18.96], [-6.73, 1.94, 19.43], [-6.73, 0.0, 20.98], [-5.05, 0.97, 22.53], [-6.73, 1.94, 23.0], [-5.05, 0.97, 24.74], [-6.73, 1.94, 25.18], [-6.71, 0.02, 26.81], [-5.05, 0.97, 28.35], [-6.73, 1.97, 28.86], [-1.68, 0.98, 7.44], [-3.37, 1.95, 7.87], [-3.37, 0.0, 9.45], [-1.68, 0.97, 11.01], [-3.37, 1.94, 11.47], [-1.68, 0.97, 13.2], [-3.37, 1.94, 13.67], [-3.37, 0.0, 15.22], [-1.68, 0.97, 16.77], [-3.37, 1.94, 17.24], [-1.68, 0.97, 18.96], [-3.37, 1.94, 19.43], [-3.37, 0.0, 20.98], [-1.68, 0.97, 22.53], [-3.37, 1.94, 23.0], [-1.68, 0.97, 24.75], [-3.37, 1.94, 25.18], [-3.39, 0.01, 26.81], [-1.67, 0.95, 28.26], [-3.34, 1.92, 28.86], [-3.37, 3.89, 7.44], [-5.05, 4.86, 7.87], [-5.05, 2.92, 9.45], [-3.37, 3.89, 11.01], [-5.05, 4.86, 11.47], [-3.37, 3.89, 13.2], [-5.05, 4.86, 13.67], [-5.05, 2.92, 15.22], [-3.37, 3.89, 16.77], [-5.05, 4.86, 17.24], [-3.37, 3.89, 18.96], [-5.05, 4.86, 19.43], [-5.05, 2.92, 20.98], [-3.37, 3.89, 22.53], [-5.05, 4.86, 23.0], [-3.37, 3.88, 24.74], [-5.05, 4.87, 25.17], [-5.04, 2.89, 26.81], [-3.37, 3.87, 28.3], [-5.04, 4.87, 28.76], [-6.73, 3.89, 7.44], [-6.73, -3.88, 7.87], [-6.73, -5.83, 9.45], [-6.73, 3.89, 11.01], [-6.73, -3.89, 11.47], [-6.73, 3.89, 13.2], [-6.73, -3.89, 13.67], [0.0, 0.0, 15.22], [-6.73, 3.89, 16.77], [-6.73, -3.89, 17.24], [-6.73, 3.89, 18.96], [-6.73, -3.89, 19.43], [0.0, 0.0, 20.98], [-6.73, 3.89, 22.53], [-6.73, -3.89, 23.0], [-6.73, 3.89, 24.75], [-6.73, -3.89, 25.16], [-8.4, 2.89, 26.77], [-6.72, 3.91, 28.26], [-6.73, -3.89, 28.71], [-6.73, -1.94, 7.44], [-1.68, 4.86, 7.87], [-1.68, 2.92, 9.45], [-6.73, -1.94, 11.01], [-1.68, 4.86, 11.47], [-6.73, -1.94, 13.2], [-1.68, 4.86, 13.67], [-1.68, 2.92, 15.22], [-6.73, -1.94, 16.77], [-1.68, 4.86, 17.24], [-6.73, -1.94, 18.96], [-1.68, 4.86, 19.43], [-1.68, 2.92, 20.98], [-6.73, -1.94, 22.53], [-1.68, 4.86, 23.0], [-6.74, -1.94, 24.75], [-1.69, 4.86, 25.17], [-1.71, 2.91, 26.77], [-6.75, -1.95, 28.26], [-1.7, 4.86, 28.76], [-1.68, 6.81, 7.44], [-1.68, -0.97, 7.87], [-3.37, 5.83, 9.45], [-1.68, 6.8, 11.01], [-1.68, -0.97, 11.47], [-1.68, 6.8, 13.2], [-1.68, -0.97, 13.67], [-3.37, 5.83, 15.22], [-1.68, 6.8, 16.77], [-1.68, -0.97, 17.24], [-1.68, 6.8, 18.96], [-1.68, -0.97, 19.43], [-3.37, 5.83, 20.98], [-1.68, 6.8, 22.53], [-1.68, -0.97, 23.0], [-1.68, 6.8, 24.74], [-1.68, -0.98, 25.17], [-3.37, 5.83, 26.75], [-1.67, 6.8, 28.3], [-1.67, -0.99, 28.76], [-7.56, 0.47, 59.76], [-5.03, 0.96, 58.09], [-6.72, 2.9, 56.05], [-7.56, 0.47, 54.04], [-5.04, 0.95, 52.35], [-6.72, 2.9, 49.39], [-4.2, 3.38, 47.7], [-5.04, 0.96, 45.69], [-6.72, 2.9, 43.68], [-4.2, 3.38, 42.0], [-5.04, 0.95, 39.03], [-6.72, 2.9, 37.34], [-7.62, 0.5, 35.28], [-5.03, 0.96, 33.38], [-6.73, 2.77, 31.63], [-6.72, -3.9, 59.76], [-4.19, -3.42, 58.09], [-5.87, -1.47, 56.05], [-6.72, -3.9, 54.04], [-4.2, -3.42, 52.35], [-5.88, -1.48, 49.39], [-3.36, -0.99, 47.7], [-4.19, -3.42, 45.69], [-5.88, -1.47, 43.68], [-3.35, -0.99, 42.0], [-4.2, -3.42, 39.03], [-5.88, -1.48, 37.34], [-6.72, -3.9, 35.22], [-4.16, -3.39, 33.31], [-5.77, -1.41, 31.62], [-4.19, 3.39, 59.76], [-1.67, 3.87, 58.09], [-3.35, 5.82, 56.05], [-4.2, 3.39, 54.04], [-1.67, 3.87, 52.35], [-3.36, 5.81, 49.39], [-7.56, 0.47, 47.7], [-1.67, 3.87, 45.69], [-3.35, 5.81, 43.68], [-7.56, 0.47, 42.0], [-1.67, 3.87, 39.03], [-3.36, 5.81, 37.34], [-4.15, 3.43, 35.29], [-1.72, 3.89, 33.32], [-3.35, 5.81, 31.52], [-3.35, -0.99, 59.76], [-0.82, -0.5, 58.09], [-2.51, 1.44, 56.05], [-3.35, -0.99, 54.04], [-0.83, -0.5, 52.35], [-2.51, 1.44, 49.39], [-6.72, -3.9, 47.7], [-0.83, -0.5, 45.69], [-2.51, 1.44, 43.68], [-6.72, -3.9, 42.0], [-0.83, -0.5, 39.03], [-2.51, 1.44, 37.34], [-3.35, -1.05, 35.28], [-0.83, -0.56, 33.31], [-2.63, 1.51, 31.62]], "relaxed_positions_A": [[-3.37, -1.94, 7.44], [-5.05, -0.97, 7.87], [-5.05, -2.91, 9.45], [-3.37, -1.94, 11.01], [-5.05, -0.97, 11.47], [-3.37, -1.94, 13.2], [-5.05, -0.97, 13.67], [-5.05, -2.92, 15.22], [-3.37, -1.94, 16.77], [-5.05, -0.97, 17.24], [-3.37, -1.94, 18.96], [-5.05, -0.97, 19.43], [-5.05, -2.92, 20.98], [-3.37, -1.94, 22.53], [-5.05, -0.97, 23.0], [-3.37, -1.94, 24.73], [-5.05, -0.97, 25.19], [-5.05, -2.9, 26.75], [-3.37, -1.93, 28.32], [-5.06, -0.98, 28.81], [-5.05, 0.98, 7.44], [-6.73, 1.95, 7.87], [-6.73, 0.0, 9.45], [-5.05, 0.97, 11.01], [-6.73, 1.94, 11.47], [-5.05, 0.97, 13.2], [-6.73, 1.94, 13.67], [-6.73, 0.0, 15.22], [-5.05, 0.97, 16.77], [-6.73, 1.94, 17.24], [-5.05, 0.97, 18.96], [-6.73, 1.94, 19.43], [-6.73, 0.0, 20.98], [-5.05, 0.97, 22.53], [-6.73, 1.94, 23.0], [-5.05, 0.97, 24.73], [-6.73, 1.94, 25.19], [-6.72, 0.01, 26.78], [-5.05, 0.97, 28.34], [-6.73, 1.96, 28.81], [-1.68, 0.98, 7.44], [-3.37, 1.95, 7.87], [-3.37, 0.0, 9.45], [-1.68, 0.97, 11.01], [-3.37, 1.94, 11.47], [-1.68, 0.97, 13.2], [-3.37, 1.94, 13.67], [-3.37, 0.0, 15.22], [-1.68, 0.97, 16.77], [-3.37, 1.94, 17.24], [-1.68, 0.97, 18.96], [-3.37, 1.94, 19.43], [-3.37, 0.0, 20.98], [-1.68, 0.97, 22.53], [-3.37, 1.94, 23.0], [-1.68, 0.97, 24.74], [-3.37, 1.94, 25.19], [-3.38, 0.01, 26.78], [-1.67, 0.96, 28.27], [-3.36, 1.93, 28.81], [-3.37, 3.89, 7.44], [-5.05, 4.86, 7.87], [-5.05, 2.92, 9.45], [-3.37, 3.89, 11.01], [-5.05, 4.86, 11.47], [-3.37, 3.89, 13.2], [-5.05, 4.86, 13.67], [-5.05, 2.92, 15.22], [-3.37, 3.89, 16.77], [-5.05, 4.86, 17.24], [-3.37, 3.89, 18.96], [-5.05, 4.86, 19.43], [-5.05, 2.92, 20.98], [-3.37, 3.89, 22.53], [-5.05, 4.86, 23.0], [-3.37, 3.89, 24.73], [-5.05, 4.86, 25.18], [-5.05, 2.9, 26.78], [-3.37, 3.88, 28.32], [-5.05, 4.87, 28.75], [-6.73, 3.89, 7.44], [-6.73, -3.88, 7.87], [-6.73, -5.83, 9.45], [-6.73, 3.89, 11.01], [-6.73, -3.89, 11.47], [-6.73, 3.89, 13.2], [-6.73, -3.89, 13.67], [0.0, 0.0, 15.22], [-6.73, 3.89, 16.77], [-6.73, -3.89, 17.24], [-6.73, 3.89, 18.96], [-6.73, -3.89, 19.43], [0.0, 0.0, 20.98], [-6.73, 3.89, 22.53], [-6.73, -3.89, 23.0], [-6.73, 3.89, 24.74], [-6.73, -3.89, 25.17], [-8.4, 2.9, 26.75], [-6.73, 3.9, 28.27], [-6.73, -3.89, 28.71], [-6.73, -1.94, 7.44], [-1.68, 4.86, 7.87], [-1.68, 2.92, 9.45], [-6.73, -1.94, 11.01], [-1.68, 4.86, 11.47], [-6.73, -1.94, 13.2], [-1.68, 4.86, 13.67], [-1.68, 2.92, 15.22], [-6.73, -1.94, 16.77], [-1.68, 4.86, 17.24], [-6.73, -1.94, 18.96], [-1.68, 4.86, 19.43], [-1.68, 2.92, 20.98], [-6.73, -1.94, 22.53], [-1.68, 4.86, 23.0], [-6.74, -1.94, 24.74], [-1.69, 4.86, 25.18], [-1.7, 2.91, 26.75], [-6.75, -1.95, 28.27], [-1.69, 4.86, 28.75], [-1.68, 6.81, 7.44], [-1.68, -0.97, 7.87], [-3.37, 5.83, 9.45], [-1.68, 6.8, 11.01], [-1.68, -0.97, 11.47], [-1.68, 6.8, 13.2], [-1.68, -0.97, 13.67], [-3.37, 5.83, 15.22], [-1.68, 6.8, 16.77], [-1.68, -0.97, 17.24], [-1.68, 6.8, 18.96], [-1.68, -0.97, 19.43], [-3.37, 5.83, 20.98], [-1.68, 6.8, 22.53], [-1.68, -0.97, 23.0], [-1.68, 6.8, 24.73], [-1.68, -0.98, 25.18], [-3.37, 5.83, 26.74], [-1.67, 6.8, 28.31], [-1.68, -0.97, 28.75], [-7.56, 0.48, 59.85], [-5.03, 0.96, 58.17], [-6.72, 2.91, 56.13], [-7.56, 0.48, 54.13], [-5.04, 0.96, 52.44], [-6.72, 2.9, 49.47], [-4.2, 3.39, 47.78], [-5.04, 0.96, 45.77], [-6.72, 2.91, 43.77], [-4.2, 3.39, 42.08], [-5.04, 0.96, 39.11], [-6.72, 2.9, 37.43], [-7.6, 0.5, 35.4], [-5.04, 0.96, 33.42], [-6.72, 2.82, 31.69], [-6.72, -3.9, 59.85], [-4.19, -3.41, 58.17], [-5.88, -1.46, 56.13], [-6.72, -3.9, 54.13], [-4.2, -3.41, 52.44], [-5.88, -1.47, 49.47], [-3.36, -0.98, 47.78], [-4.2, -3.41, 45.77], [-5.88, -1.47, 43.77], [-3.36, -0.98, 42.08], [-4.2, -3.41, 39.11], [-5.88, -1.47, 37.43], [-6.72, -3.9, 35.37], [-4.17, -3.38, 33.4], [-5.82, -1.43, 31.69], [-4.19, 3.39, 59.85], [-1.67, 3.88, 58.17], [-3.35, 5.82, 56.13], [-4.2, 3.39, 54.13], [-1.67, 3.88, 52.44], [-3.36, 5.82, 49.47], [-7.56, 0.48, 47.78], [-1.67, 3.88, 45.77], [-3.36, 5.82, 43.77], [-7.56, 0.48, 42.08], [-1.67, 3.88, 39.11], [-3.36, 5.82, 37.43], [-4.16, 3.41, 35.39], [-1.72, 3.88, 33.4], [-3.36, 5.82, 31.64], [-3.35, -0.98, 59.85], [-0.83, -0.49, 58.17], [-2.51, 1.45, 56.13], [-3.36, -0.98, 54.13], [-0.83, -0.5, 52.44], [-2.51, 1.45, 49.47], [-6.72, -3.9, 47.78], [-0.83, -0.5, 45.77], [-2.51, 1.45, 43.77], [-6.72, -3.9, 42.08], [-0.83, -0.5, 39.11], [-2.52, 1.45, 37.43], [-3.36, -1.03, 35.4], [-0.82, -0.54, 33.4], [-2.58, 1.48, 31.69]], "largest_force_eV_per_A": 0.026}, "notes_on_the_results": {"warnings": ["Spin–orbit coupling may close or invert Bi₂Te₃'s gap, so its edges may be out by a few tenths of an eV.", "The comparison with measurements had no search of the whole zone, and took every spin–orbit shift from r²SCAN, so it doesn't test how the edges of Bi₂Te₃ are found here."], "why_null": "Values of valence_offset_eV, conduction_offset_eV, interface_dipole_eV and alignment that aren't known to be sound are left out."}, "run_times": ["structure search with the learned potential PET-MAD and D3 (200 atoms): 294 s on 16 vCPUs (Intel Xeon).", "r²SCAN+rVV10 potentials and edges of a bulk crystal in our DFT code, 2 runs (5 atoms): 4 to 7 s each on 16 vCPUs (AMD EPYC).", "HSE06 band edges of a bulk crystal in our DFT code, 2 runs (5 atoms): 6 to 10 s each on 16 vCPUs (AMD EPYC).", "r²SCAN+rVV10 relaxation of a slab in our DFT code, 3 runs (60 to 200 atoms): 72 to 1,509 s each on 16 vCPUs (AMD EPYC, Intel Xeon).", "r²SCAN+rVV10 single point of a slab in our DFT code, 3 runs (60 to 200 atoms): 80 to 694 s each on 16 vCPUs (AMD EPYC, Intel Xeon).", "HSE06 band edges of MgAl₂C₂, at listed points and over the zone, in our DFT code (5 atoms): 12 s on 16 vCPUs (Intel Xeon).", "HSE06 band edges of Bi₂Te₃, at listed points and over the zone, in our DFT code (5 atoms): 14 s on 16 vCPUs (AMD EPYC).", "HSE06 band edges of Bi₂Te₃ over the zone, without and with spin–orbit coupling, each started from r²SCAN, in our DFT code (5 atoms): 174 s on 16 vCPUs (Intel Xeon)."]}